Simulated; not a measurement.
{"series": "Local modes of Si_Sb–v_Sb in zinc-blende GaSb, by charge", "what_changes": "the charge", "about": "These values are gathered from the members' own records, and the series may have further members that aren't given here. A pair of members is compared in the methods that have both. The methods disagree on it if two put it in opposite orders, each by more than any stated margin, and it's otherwise too close to tell if one is within that margin. Signs are counted likewise. A percentage is null where the mean size is within the margin. Agreement between methods doesn't show that they're right.", "quantities": [{"quantity": "the harmonic wavenumber of the highest local vibrational mode of the defect's light atoms and their neighbours, in cm⁻¹", "methods_and_checks": ["Plane-wave PAW DFT in VASP, by finite displacements, in cells of 64 to 224 sites. Each method relaxes the defect itself, on one fixed lattice. A mode counts as local only outside the host's phonon bands, so a defect with none may still vibrate faster than one whose mode lies in a gap between them. Another method's value is for the mode that is highest in r²SCAN, though it may not be that method's own highest. It's r²SCAN's value times their ratio, which may be from a smaller cell or fewer k-points. A small v is a vacancy. For modes of heavier atoms, r²SCAN passed a check against 45 measured lines in semiconductors, with none in an oxide. It found no mode for one. Its harmonic values of the rest were 2.0% off on average and 9% at worst, and its changes between defects in one host were 8% off, with the right sign in 269 of the 270 that were over 3%. HSE06 was about 2% off, and PBEsol and RPBE 3 to 4% too low."], "members": [{"member": "0", "note": "In r²SCAN it lies 61% above the host's phonon bands. The light atom with the largest share is Si (80%), which is nearest to Ga at 2.39 Å and Ga at 2.43 Å.", "r²SCAN": 373.0, "HSE06": 377.0, "PBEsol": 361.0, "RPBE": 370.0}, {"member": "+2", "note": "In r²SCAN it lies 64% above the host's phonon bands. The light atom with the largest share is Si (79%), which is nearest to Ga at 2.38 Å and Ga at 2.42 Å.", "r²SCAN": 381.0, "HSE06": 384.0, "PBEsol": 370.0, "RPBE": 379.0}], "agreement": {"margin": 10.0, "all methods": {"on_each_member's_sign": {"agree": 2, "disagree": 0}, "on_each_pair's_order": {"agree": 0, "disagree": 0, "too_close_to_tell": 1}}, "HSE06 against r²SCAN": {"on_each_member's_sign": {"agree": 2, "disagree": 0}, "on_each_pair's_order": {"agree": 0, "disagree": 0, "too_close_to_tell": 1}, "mean_difference": 3.5, "mean_absolute_difference_as_percent_of_the_mean_size": 0.9, "mean_absolute_difference_in_changes_between_members_as_percent_of_their_mean_size": null}, "PBEsol against r²SCAN": {"on_each_member's_sign": {"agree": 2, "disagree": 0}, "on_each_pair's_order": {"agree": 0, "disagree": 0, "too_close_to_tell": 1}, "mean_difference": -11.5, "mean_absolute_difference_as_percent_of_the_mean_size": 3.1, "mean_absolute_difference_in_changes_between_members_as_percent_of_their_mean_size": null}, "RPBE against r²SCAN": {"on_each_member's_sign": {"agree": 2, "disagree": 0}, "on_each_pair's_order": {"agree": 0, "disagree": 0, "too_close_to_tell": 1}, "mean_difference": -2.5, "mean_absolute_difference_as_percent_of_the_mean_size": 0.7, "mean_absolute_difference_in_changes_between_members_as_percent_of_their_mean_size": null}}}]}